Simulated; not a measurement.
{"formula": "SrGaAtO6", "space_group": "P-31c", "property": "band gap", "method": {"name": "HSE06, without phonons or spin–orbit coupling, but for the values that name the coupling", "program": "dft", "known_error": "In our tests on 31 oxides and halides of Zn, Cd, Ga, In, Ge, Sn or Sb, HSE06's gap was nearly always narrower than the measured one, by 0.55 eV on average."}, "notes": ["HSE06's band edges were sought on its k-mesh, at points where the ground state's bands lie at or near their edges, and where its own levels pointed to a narrower gap. So a place that symmetry doesn't fix is usually taken from those bands, and is only rough.", "The change that spin–orbit coupling makes to the gap is from HSE06 made self-consistent with it.", "Coordinates of k are in the reciprocal axes of the conventional cell.", "The remaining notes are on the crystal's structure and ground state.", "Nearly all the compounds of At from which the hull is built are copies of like elements' compounds, so a missing competing phase is likelier than usual.", "Spin–orbit coupling, left out unless a result names it, is strong in At. In our r²SCAN tests it raised four astatides' formation energies by 0.2 eV per At atom, lowered KAtF₄'s by as much, and narrowed the astatides' gaps by up to 0.9 eV."], "structure": {"cell": {"a": 5.259, "c": 10.868}, "sites": [["Sr", "2b", 0, 0, 0], ["Ga", "2c", "1/3", "2/3", 0.25], ["At", "2d", "2/3", "1/3", 0.25], ["O", "12i", 0.001, 0.3776, 0.147]], "relaxed_in": "r²SCAN", "starting_structure": "a guess, made by putting other elements into another crystal's structure, with its cell estimated from like compounds, by learned potentials and a fit to DFT's volumes"}, "values": {"band_gap_eV": 2.92, "gap_type": "indirect", "valence_top_at": "near k = (0.2, 0.16, 0.39)", "conduction_bottom_at": "Γ", "least_direct_gap_eV": 2.96, "least_direct_gap_at": "Γ", "band_gap_with_spin_orbit_eV": 2.97, "least_direct_gap_with_spin_orbit_eV": 3.01}, "ground_state": {"method": "r²SCAN", "program": "dft", "energy_above_hull_meV_per_atom": 64, "band_gap_eV": 1.82, "band_gap_with_spin_orbit_eV": 1.86, "magnetic_order": "none"}, "run_times": {"this_property": ["HSE06 single point with band energies, 2 runs (18 atoms): 41 s (32 k-points, bands at 1 k-point) and 93 s (48 k-points, bands at 3 k-points) on 16 vCPUs (Intel Xeon).", "HSE06+SOC single point with band energies (18 atoms, 32 k-points, bands at 1 k-point): 4.6 min on 32 vCPUs (Intel Xeon).", "Together these used 3.1 vCPU-hours."]}}